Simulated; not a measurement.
{"formula": "Pd(AsF6)2", "space_group": "P-1", "property": "Seebeck coefficient against doping and temperature", "of": {"carriers": "electrons"}, "method": {"name": "Boltzmann equation at a constant relaxation time, on r²SCAN's bands with spin–orbit coupling and without rVV10", "program": "The DFT code and BoltzTraP2 26.3.1", "known_error": "In our tests on 18 doped crystals with gaps under 1 eV in r²SCAN, it missed 76 measured coefficients by 24 μV/K in the median, and nine in ten by under 100. Our checks add no k-points between the lines that a note describes, so a value can occasionally be off by several times what they show, above all where many bands cross near an edge, as in a supercell."}, "notes": ["Each mass is that of one parabolic band with as many electrons and the same conductivity or Seebeck coefficient. Those are of the electrons alone, and count the undoped crystal's own among them.", "While one sign of carrier conducts, the coefficient depends on how the relaxation time changes with energy, and not on its length. The second set of values has scattering in proportion to the density of states, which in doped crystals missed measurements by more, nearly always falling short, and sometimes had the wrong sign.", "Doping only moves the Fermi level in the static crystal's bands, which is crude at 10²¹ per cm³. Phonon drag and polarons are left out, and whether the crystal can be so doped or so heated isn't calculated.", "The remaining notes are on the crystal's structure and ground state.", "A crystal with this formula and space group has been made, but this one began from another, predicted structure, and needn't have the same arrangement of atoms."], "caution": "Some of these results are doubtful; see the notes after them.", "structure": {"cell": {"a": 5.056, "b": 5.065, "c": 8.264, "alpha": 86.21, "beta": 76.09, "gamma": 68.38}, "sites": [["Pd", "1a", 0, 0, 0], ["As", "2i", 0.4746, 0.7658, 0.2693], ["F", "2i", 0.2821, 0.2011, 0.9362], ["F", "2i", 0.238, 0.7152, 0.4391], ["F", "2i", 0.2898, 0.1808, 0.6335], ["F", "2i", 0.26, 0.7094, 0.1282], ["F", "2i", 0.2783, 0.1189, 0.2596], ["F", "2i", 0.3293, 0.59, 0.7641]], "relaxed_in": "r²SCAN+rVV10", "starting_structure": "a guess, made by putting other elements into another crystal's structure, and relaxing or resizing it with learned potentials"}, "values": {"net_doping_per_cm3": [1e+18, 1e+19, 1e+20, 1e+21], "seebeck_coefficient_microvolt_per_K": {"300 K": [-762, -564, -365, -163], "600 K": [-770, -593, -395, -191], "900 K": [-510, -529, -401, -197]}, "seebeck_coefficient_with_scattering_by_density_of_states_microvolt_per_K": {"300 K": [-788, -589, -391, -194], "600 K": [-804, -617, -418, -212], "900 K": [-598, -572, -416, -211]}, "seebeck_coefficient_by_axis_microvolt_per_K": {"best conducting": {"300 K": [-767, -568, -370, -167], "600 K": [-781, -596, -397, -193], "900 K": [-562, -550, -403, -198]}, "second": {"300 K": [-691, -493, -293, -80], "600 K": [-484, -518, -321, -111], "900 K": [304, 65, -320, -129]}, "third": {"300 K": [-690, -491, -291, -77], "600 K": [-527, -515, -319, -109], "900 K": [-346, -323, -315, -128]}}, "conductivity_over_relaxation_time_1e18_per_ohm_m_s": {"300 K": [0.004, 0.04, 0.4, 3.8], "600 K": [0.0038, 0.035, 0.35, 3.4], "900 K": [0.03, 0.047, 0.31, 2.9]}, "conductivity_over_relaxation_time_by_axis_1e18_per_ohm_m_s": {"best conducting": {"300 K": [0.011, 0.11, 1.1, 11], "600 K": [0.011, 0.1, 1.0, 9.9], "900 K": [0.083, 0.13, 0.89, 8.5]}, "second": {"300 K": [0.00055, 0.0055, 0.053, 0.37], "600 K": [0.00033, 0.0027, 0.026, 0.2], "900 K": [0.0051, 0.0045, 0.017, 0.13]}, "third": {"300 K": [0.00019, 0.0019, 0.018, 0.12], "600 K": [0.00011, 0.00089, 0.0086, 0.066], "900 K": [0.00083, 0.0012, 0.0055, 0.043]}}, "undoped_seebeck_coefficient_microvolt_per_K": {"600 K": -700, "900 K": -504}, "undoped_seebeck_coefficient_with_scattering_by_density_of_states_microvolt_per_K": {"600 K": -863, "900 K": -600}, "undoped_seebeck_coefficient_by_axis_microvolt_per_K": {"best conducting": {"600 K": -797, "900 K": -560}, "second": {"600 K": 426, "900 K": 323}, "third": {"600 K": -533, "900 K": -343}}, "undoped_conductivity_over_relaxation_time_1e18_per_ohm_m_s": {"600 K": 0.0011, "900 K": 0.028}, "undoped_conductivity_over_relaxation_time_by_axis_1e18_per_ohm_m_s": {"best conducting": {"600 K": 0.0031, "900 K": 0.079}, "second": {"600 K": 0.00026, "900 K": 0.0052}, "third": {"600 K": 4.3e-05, "900 K": 0.0008}}, "undoped_carriers_of_each_sign_per_cm3": {"600 K": 2.9e+17, "900 K": 8.5e+18}, "fermi_level_above_the_conduction_band_bottom_eV": {"300 K": [-0.18, -0.12, -0.06, 0.01], "600 K": [-0.39, -0.27, -0.15, -0.02], "900 K": [-0.45, -0.41, -0.26, -0.06]}, "conductivity_mass_in_electron_masses": {"300 K": [7.0, 7.0, 7.0, 7.3], "600 K": [8.0, 8.0, 8.0, 8.3], "900 K": [9.3, 9.3, 9.3, 9.7]}, "seebeck_mass_in_electron_masses": {"300 K": [8.0, 8.0, 7.9, 6.9], "600 K": [5.1, 5.0, 5.0, 4.4], "900 K": [3.6, 3.6, 3.5, 3.1]}, "highest_power_factor_over_relaxation_time_1e10_W_per_m_K2_s": {"300 K": 10, "600 K": 12, "900 K": 11}, "doping_at_that_power_factor_per_cm3": {"300 K": 8e+20, "600 K": 1e+21, "900 K": 1e+21}, "seebeck_coefficient_at_that_power_factor_microvolt_per_K": {"300 K": -184, "600 K": -194, "900 K": -197}, "gap_of_these_bands_eV": 0.97}, "ground_state": {"method": "r²SCAN+rVV10", "program": "dft", "energy_above_hull_meV_per_atom": 46, "magnetic_order": "none"}, "notes_on_the_results": {"notes": ["The undoped crystal's own electrons and holes change the coefficient by 10 μV/K or more up to 10¹⁸ per cm³ at 600 K and up to 10¹⁹ at 900 K, and the second set's often at heavier doping and lower temperature too. Those values hang on the gap, and on giving electrons and holes the same relaxation time. r²SCAN usually makes a gap too narrow. HSE06 gives these bands a gap of 2.97 eV.", "The electrons are so heavy that they may hop rather than move in bands, which the calculation assumes.", "The bands have a gap of 0.97 eV, against a gap of 0.99 eV without spin–orbit coupling.", "Within 0.3 eV of their bottom, the conduction bands have minima at the zone-boundary point k = (0.5, 0.5, 0) (one valley). Here k is in the reciprocal axes of the conventional cell. Valleys with a barrier of under 15 meV between them count as one. Where two bands cross, the interpolation can make the crossing look like a valley.", "The sums count the calculated bands' states within 1.2 eV of the band edges, with BoltzTraP2's limit on the Fermi function's argument (fd._FD_XMAX) set to 60. For the second set, our script finds the mean squared velocity at each energy in bins of 0.005 meV, on up to eight randomly shifted k-meshes.", "BoltzTraP2 interpolated the bands from 578 k-points that symmetry leaves distinct, and misses further points near the edges by about 1 meV. The crystal's lattice planes lie up to 8.0 Å apart, so each k-point near a band edge was put on a line of 16 across the zone, at right angles to those planes. As a check, the sums were repeated with lines of half as many, and with a Fourier series that is smoother from one line to the next, each time with other random shifts. That changes the given tables of Seebeck coefficients and conductivities by 1% or less, with a coefficient's size taken as at least 86 μV/K and at most 500.", "The undoped values hang on the gap, and the coefficient above all on the assumption that electrons and holes have the same relaxation time. At 300 K so few carriers cross the gap that they aren't given.", "The values without an axis are for grains of all orientations side by side. In so low a symmetry the axes are the conductivity's principal ones, which are found anew at each doping and temperature. It can conduct under 5% as well along the second and along the third as it does at best, so the coefficient there is of little use, and a few carriers of the other sign can set it.", "The highest power factor is sought among the dopings of 10¹⁷ to 10²¹ per cm³ that give the coefficient the carriers' own sign, and leave the Fermi level within 0.5 eV of the gap. At 900 K it is still rising at one of those limits.", "The remaining notes are on the crystal's structure and ground state.", "The crystal lies 46 meV per atom above another structure of this formula, one from our own calculations in space group P-1 too, with much the same sites but 4% smaller in volume.", "In our tests on compounds of Rh, Ir, Pd, Pt or Au with oxygen or a halogen, so narrow a gap in r²SCAN+rVV10 was typically 45 to 65% narrower than HSE06's, which may itself be too wide."]}, "run_times": {"this_property": ["r²SCAN single point (15 atoms, 60 k-points): 15 s on 4 vCPUs (AMD EPYC).", "r²SCAN single point (15 atoms, 224 k-points): 12 s on 16 vCPUs (AMD EPYC).", "r²SCAN single point with band energies, 2 runs (15 atoms, 120 k-points): 9 s (bands at 47 k-points) and 35 s (bands at 359 k-points) on 16 vCPUs (AMD EPYC).", "r²SCAN+SOC single point with band energies, 2 runs (15 atoms, 108 k-points): 29 s (bands at 81 k-points) and 57 s (bands at 114 k-points) on 16 vCPUs (Intel Xeon).", "r²SCAN+SOC single point with band energies, 2 runs (15 atoms, 108 k-points): 50 s (bands at 212 k-points) and 2.3 min (bands at 213 k-points) on 16 vCPUs (Intel Xeon).", "BoltzTraP2, band interpolation and Boltzmann transport, 3 runs (15 atoms, 4 bands): from 6 s (290 irreducible k-points) to 12 s (578 irreducible k-points) on 4 vCPUs (AMD EPYC), summing to 28 s.", "BoltzTraP2, band interpolation and search for valleys (15 atoms, 4 bands, 159 irreducible k-points): 2 s on 4 vCPUs (AMD EPYC).", "Together these used 91 vCPU-minutes."]}}